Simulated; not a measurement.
{"series": "Pairs of Ta on a site of Hf with a defect between the sites in polar Hf0.5Zr0.5O2 with its cations ordered, at the charge -2", "what_changes": "the partner", "about": "These values are gathered from the members' own records, and the series may have further members that aren't given here. A pair of members is compared in the methods that have both. The methods disagree on it if two put it in opposite orders, each by more than any stated margin, and it's otherwise too close to tell if one is within that margin. Signs are counted likewise. A percentage is null where the mean size is within the margin. Agreement between methods doesn't show that they're right.", "quantities": [{"quantity": "the relaxation volume with the Fermi level tied to the valence band's edge, in Å³", "methods_and_checks": ["Plane-wave PAW DFT, from supercells' stresses, with each method on its own lattice. Against measurements, and as a share of their mean size, HSE06 missed the volumes of 12 dopants in Si, Ge, GaAs and diamond by 20% on average, the pressure shifts of 16 levels in Si, Ge, GaAs and InP by 19%, and the traceless dipoles of 6 defects in Si and diamond by 26%, with every clear sign right. Most of those levels' shifts are largely the band's own. No other host was checked, and so no oxide or nitride."], "members": [{"member": "an interstitial H", "HSE06": 4.3, "DD-r²SCAN": 4.5, "r²SCAN": 4.6}, {"member": "an interstitial O", "HSE06": 5.7, "DD-r²SCAN": 5.8, "r²SCAN": 6.2}], "agreement": {"margin": 0.7, "all methods": {"on_each_member's_sign": {"agree": 2, "disagree": 0}, "on_each_pair's_order": {"agree": 1, "disagree": 0}}, "DD-r²SCAN against HSE06": {"on_each_member's_sign": {"agree": 2, "disagree": 0}, "on_each_pair's_order": {"agree": 1, "disagree": 0}, "mean_difference": 0.15, "mean_absolute_difference_as_percent_of_the_mean_size": 3.0, "mean_absolute_difference_in_changes_between_members_as_percent_of_their_mean_size": 7.1}, "r²SCAN against HSE06": {"on_each_member's_sign": {"agree": 2, "disagree": 0}, "on_each_pair's_order": {"agree": 1, "disagree": 0}, "mean_difference": 0.4, "mean_absolute_difference_as_percent_of_the_mean_size": 8.0, "mean_absolute_difference_in_changes_between_members_as_percent_of_their_mean_size": 14.3}}}]}